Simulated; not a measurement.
{"series": "On NiCl₂(10-14), one Ni atom takes one NMe₃ after another", "what_changes": "their number", "about": "These values are gathered from the members' own records, and the series may have further members that aren't given here. A pair of members is compared in the methods that have both. The methods disagree on it if two put it in opposite orders, each by more than any stated margin, and it's otherwise too close to tell if one is within that margin. Signs are counted likewise. A percentage is null where the mean size is within the margin. Agreement between methods doesn't show that they're right.", "quantities": [{"quantity": "the energy to take up the last ligand, in eV", "methods_and_checks": ["A model of a step in thermal atomic layer etching. Materials and reagents are varied systematically, so this pair needn't be a known or workable etch. Each value is the energy of its equation's right side less the left, so a large positive one is a very unfavourable step. What isn't in square brackets is a gas. Each gas is the one written molecule, though some would condense or form dimers, as those of Al and Ga do strongly. Plane-wave PAW DFT, with no zero-point terms. Learned potentials proposed the structures, r²SCAN+rVV10 converged them, and any other method is a single point on those. RPBE has no dispersion term, so can put a state that dispersion binds, as it does a large adsorbed molecule, far too high. This sort of step hasn't been checked against measurements on surfaces. With two or more ligands on the atom, one search alone can miss a far lower form. "], "members": [{"member": "1", "note": "[surface] + NMe₃ → [Ni with 1 NMe₃]. NMe₃ is trimethylamine.", "r²SCAN+rVV10": -1.29, "HSE06-D3(BJ)": -1.17, "rev-vdW-DF2": -1.16, "RPBE": -0.29, "ωB97M-V": -1.33}, {"member": "2", "note": "[Ni with 1 NMe₃] + NMe₃ → [Ni with 2 NMe₃]. With 2 NMe₃, a form with a ligand on a neighbouring atom may lie lower. With 2 NMe₃, 1 of the surface's own Cl has gone to a new site, and that state's energy includes this, on which the methods can differ much. NMe₃ is trimethylamine. HSE06-D3(BJ) is less sure here.", "r²SCAN+rVV10": 0.16, "HSE06-D3(BJ)": 0.13, "rev-vdW-DF2": 0.23, "RPBE": 1.24, "ωB97M-V": 0.02}], "agreement": {"margin": 0.03, "all methods but RPBE": {"on_each_member's_sign": {"agree": 1, "disagree": 0, "too_close_to_tell": 1}, "on_each_pair's_order": {"agree": 1, "disagree": 0}}, "all methods": {"on_each_member's_sign": {"agree": 1, "disagree": 0, "too_close_to_tell": 1}, "on_each_pair's_order": {"agree": 1, "disagree": 0}}, "HSE06-D3(BJ) against r²SCAN+rVV10": {"on_each_member's_sign": {"agree": 2, "disagree": 0}, "on_each_pair's_order": {"agree": 1, "disagree": 0}, "mean_difference": 0.045, "mean_absolute_difference_as_percent_of_the_mean_size": 10.3, "mean_absolute_difference_in_changes_between_members_as_percent_of_their_mean_size": 10.3}, "rev-vdW-DF2 against r²SCAN+rVV10": {"on_each_member's_sign": {"agree": 2, "disagree": 0}, "on_each_pair's_order": {"agree": 1, "disagree": 0}, "mean_difference": 0.1, "mean_absolute_difference_as_percent_of_the_mean_size": 13.8, "mean_absolute_difference_in_changes_between_members_as_percent_of_their_mean_size": 4.1}, "ωB97M-V against r²SCAN+rVV10": {"on_each_member's_sign": {"agree": 1, "disagree": 0, "too_close_to_tell": 1}, "on_each_pair's_order": {"agree": 1, "disagree": 0}, "mean_difference": -0.09, "mean_absolute_difference_as_percent_of_the_mean_size": 12.4, "mean_absolute_difference_in_changes_between_members_as_percent_of_their_mean_size": 6.9}, "RPBE against r²SCAN+rVV10": {"on_each_member's_sign": {"agree": 2, "disagree": 0}, "on_each_pair's_order": {"agree": 1, "disagree": 0}, "mean_difference": 1.04, "mean_absolute_difference_as_percent_of_the_mean_size": 143.4, "mean_absolute_difference_in_changes_between_members_as_percent_of_their_mean_size": 5.5}}}, {"quantity": "the energy for the atom to leave with its ligands, in eV", "methods_and_checks": ["A model of a step in thermal atomic layer etching. Materials and reagents are varied systematically, so this pair needn't be a known or workable etch. Each value is the energy of its equation's right side less the left, so a large positive one is a very unfavourable step. What isn't in square brackets is a gas. Each gas is the one written molecule, though some would condense or form dimers, as those of Al and Ga do strongly. Plane-wave PAW DFT, with no zero-point terms. Learned potentials proposed the structures, r²SCAN+rVV10 converged them, and any other method is a single point on those. RPBE has no dispersion term, so can put a state that dispersion binds, as it does a large adsorbed molecule, far too high. This sort of step hasn't been checked against measurements on surfaces. With two or more ligands on the atom, one search alone can miss a far lower form. "], "members": [{"member": "1", "note": "[Ni with 1 NMe₃] → [vacancy] + NiCl₂(NMe₃).", "r²SCAN+rVV10": 3.23, "HSE06-D3(BJ)": 3.08, "rev-vdW-DF2": 2.73, "RPBE": 0.91, "ωB97M-V": 3.34}, {"member": "2", "note": "[Ni with 2 NMe₃] → [vacancy] + NiCl₂(NMe₃)₂. With 2 NMe₃, a form with a ligand on a neighbouring atom may lie lower. With 2 NMe₃, 1 of the surface's own Cl has gone to a new site, and that state's energy includes this, on which the methods can differ much. HSE06-D3(BJ) is less sure here.", "r²SCAN+rVV10": 1.84, "HSE06-D3(BJ)": 1.78, "rev-vdW-DF2": 1.54, "RPBE": -0.72, "ωB97M-V": 2.06}], "agreement": {"margin": 0.03, "all methods but RPBE": {"on_each_member's_sign": {"agree": 2, "disagree": 0}, "on_each_pair's_order": {"agree": 1, "disagree": 0}}, "all methods": {"on_each_member's_sign": {"agree": 1, "disagree": 1}, "on_each_pair's_order": {"agree": 1, "disagree": 0}}, "HSE06-D3(BJ) against r²SCAN+rVV10": {"on_each_member's_sign": {"agree": 2, "disagree": 0}, "on_each_pair's_order": {"agree": 1, "disagree": 0}, "mean_difference": -0.105, "mean_absolute_difference_as_percent_of_the_mean_size": 4.1, "mean_absolute_difference_in_changes_between_members_as_percent_of_their_mean_size": 6.5}, "rev-vdW-DF2 against r²SCAN+rVV10": {"on_each_member's_sign": {"agree": 2, "disagree": 0}, "on_each_pair's_order": {"agree": 1, "disagree": 0}, "mean_difference": -0.4, "mean_absolute_difference_as_percent_of_the_mean_size": 15.8, "mean_absolute_difference_in_changes_between_members_as_percent_of_their_mean_size": 14.4}, "ωB97M-V against r²SCAN+rVV10": {"on_each_member's_sign": {"agree": 2, "disagree": 0}, "on_each_pair's_order": {"agree": 1, "disagree": 0}, "mean_difference": 0.165, "mean_absolute_difference_as_percent_of_the_mean_size": 6.5, "mean_absolute_difference_in_changes_between_members_as_percent_of_their_mean_size": 7.9}, "RPBE against r²SCAN+rVV10": {"on_each_member's_sign": {"agree": 1, "disagree": 1}, "on_each_pair's_order": {"agree": 1, "disagree": 0}, "mean_difference": -2.44, "mean_absolute_difference_as_percent_of_the_mean_size": 96.3, "mean_absolute_difference_in_changes_between_members_as_percent_of_their_mean_size": 17.3}}}, {"quantity": "the energy of the whole removal from this site, in eV", "methods_and_checks": ["A model of a step in thermal atomic layer etching. Materials and reagents are varied systematically, so this pair needn't be a known or workable etch. Each value is the energy of its equation's right side less the left, so a large positive one is a very unfavourable step. What isn't in square brackets is a gas. Each gas is the one written molecule, though some would condense or form dimers, as those of Al and Ga do strongly. Plane-wave PAW DFT, with no zero-point terms. Learned potentials proposed the structures, r²SCAN+rVV10 converged them, and any other method is a single point on those. RPBE has no dispersion term, so can put a state that dispersion binds, as it does a large adsorbed molecule, far too high. This sort of step hasn't been checked against measurements on surfaces. With two or more ligands on the atom, one search alone can miss a far lower form. "], "members": [{"member": "1", "note": "[surface] + NMe₃ → [vacancy] + NiCl₂(NMe₃).", "r²SCAN+rVV10": 1.94, "HSE06-D3(BJ)": 1.91, "rev-vdW-DF2": 1.57, "RPBE": 0.62, "ωB97M-V": 2.01}, {"member": "2", "note": "[surface] + 2 NMe₃ → [vacancy] + NiCl₂(NMe₃)₂.", "r²SCAN+rVV10": 0.71, "HSE06-D3(BJ)": 0.74, "rev-vdW-DF2": 0.6, "RPBE": 0.24, "ωB97M-V": 0.75}], "agreement": {"margin": 0.03, "all methods but RPBE": {"on_each_member's_sign": {"agree": 2, "disagree": 0}, "on_each_pair's_order": {"agree": 1, "disagree": 0}}, "all methods": {"on_each_member's_sign": {"agree": 2, "disagree": 0}, "on_each_pair's_order": {"agree": 1, "disagree": 0}}, "HSE06-D3(BJ) against r²SCAN+rVV10": {"on_each_member's_sign": {"agree": 2, "disagree": 0}, "on_each_pair's_order": {"agree": 1, "disagree": 0}, "mean_difference": 0.0, "mean_absolute_difference_as_percent_of_the_mean_size": 2.3, "mean_absolute_difference_in_changes_between_members_as_percent_of_their_mean_size": 4.9}, "rev-vdW-DF2 against r²SCAN+rVV10": {"on_each_member's_sign": {"agree": 2, "disagree": 0}, "on_each_pair's_order": {"agree": 1, "disagree": 0}, "mean_difference": -0.24, "mean_absolute_difference_as_percent_of_the_mean_size": 18.1, "mean_absolute_difference_in_changes_between_members_as_percent_of_their_mean_size": 21.1}, "ωB97M-V against r²SCAN+rVV10": {"on_each_member's_sign": {"agree": 2, "disagree": 0}, "on_each_pair's_order": {"agree": 1, "disagree": 0}, "mean_difference": 0.055, "mean_absolute_difference_as_percent_of_the_mean_size": 4.2, "mean_absolute_difference_in_changes_between_members_as_percent_of_their_mean_size": 2.4}, "RPBE against r²SCAN+rVV10": {"on_each_member's_sign": {"agree": 2, "disagree": 0}, "on_each_pair's_order": {"agree": 1, "disagree": 0}, "mean_difference": -0.895, "mean_absolute_difference_as_percent_of_the_mean_size": 67.5, "mean_absolute_difference_in_changes_between_members_as_percent_of_their_mean_size": 69.1}}}, {"quantity": "the energy of the whole removal from the bulk crystal, in eV", "methods_and_checks": ["A model of a step in thermal atomic layer etching. Materials and reagents are varied systematically, so this pair needn't be a known or workable etch. Each value is the energy of its equation's right side less the left, so a large positive one is a very unfavourable step. What isn't in square brackets is a gas. Each gas is the one written molecule, though some would condense or form dimers, as those of Al and Ga do strongly. Plane-wave PAW DFT, with no zero-point terms. Learned potentials proposed the structures, r²SCAN+rVV10 converged them, and any other method is a single point on those. RPBE has no dispersion term, so can put a state that dispersion binds, as it does a large adsorbed molecule, far too high. This sort of step hasn't been checked against measurements on surfaces. With two or more ligands on the atom, one search alone can miss a far lower form. "], "members": [{"member": "1", "note": "[Ni's share of the crystal] + NMe₃ → NiCl₂(NMe₃).", "r²SCAN+rVV10": 1.13, "HSE06-D3(BJ)": 1.17, "rev-vdW-DF2": 0.85, "RPBE": 0.12, "ωB97M-V": 1.17}, {"member": "2", "note": "[Ni's share of the crystal] + 2 NMe₃ → NiCl₂(NMe₃)₂.", "r²SCAN+rVV10": -0.1, "HSE06-D3(BJ)": 0.0, "rev-vdW-DF2": -0.11, "RPBE": -0.26, "ωB97M-V": -0.09}], "agreement": {"margin": 0.03, "all methods but RPBE": {"on_each_member's_sign": {"agree": 1, "disagree": 0, "too_close_to_tell": 1}, "on_each_pair's_order": {"agree": 1, "disagree": 0}}, "all methods": {"on_each_member's_sign": {"agree": 1, "disagree": 0, "too_close_to_tell": 1}, "on_each_pair's_order": {"agree": 1, "disagree": 0}}, "HSE06-D3(BJ) against r²SCAN+rVV10": {"on_each_member's_sign": {"agree": 1, "disagree": 0, "too_close_to_tell": 1}, "on_each_pair's_order": {"agree": 1, "disagree": 0}, "mean_difference": 0.07, "mean_absolute_difference_as_percent_of_the_mean_size": 11.4, "mean_absolute_difference_in_changes_between_members_as_percent_of_their_mean_size": 4.9}, "rev-vdW-DF2 against r²SCAN+rVV10": {"on_each_member's_sign": {"agree": 2, "disagree": 0}, "on_each_pair's_order": {"agree": 1, "disagree": 0}, "mean_difference": -0.145, "mean_absolute_difference_as_percent_of_the_mean_size": 23.6, "mean_absolute_difference_in_changes_between_members_as_percent_of_their_mean_size": 22.0}, "ωB97M-V against r²SCAN+rVV10": {"on_each_member's_sign": {"agree": 2, "disagree": 0}, "on_each_pair's_order": {"agree": 1, "disagree": 0}, "mean_difference": 0.025, "mean_absolute_difference_as_percent_of_the_mean_size": 4.1, "mean_absolute_difference_in_changes_between_members_as_percent_of_their_mean_size": 2.4}, "RPBE against r²SCAN+rVV10": {"on_each_member's_sign": {"agree": 2, "disagree": 0}, "on_each_pair's_order": {"agree": 1, "disagree": 0}, "mean_difference": -0.585, "mean_absolute_difference_as_percent_of_the_mean_size": 95.1, "mean_absolute_difference_in_changes_between_members_as_percent_of_their_mean_size": 69.1}}}]}